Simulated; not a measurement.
{"series": "Wet etching by HF₂⁻, with 3 further water molecules: Si–OSiH₃, with OH or F on the centre", "what_changes": "the number of F groups on the centre", "about": "These values are gathered from the members' own records, and the series may have further members that aren't given here. A pair of members is compared in the methods that have both. The methods disagree on it if two put it in opposite orders, each by more than any stated margin, and it's otherwise too close to tell if one is within that margin. Signs are counted likewise. A percentage is null where the mean size is within the margin. Agreement between methods doesn't show that they're right.", "quantities": [{"quantity": "the free-energy barrier at 25 °C, in kJ/mol, as the largest rise from the separate reactants, their complex or an intermediate", "methods_and_checks": ["Each cluster is a free molecule, whose name gives the bond that breaks after a dash, or as atoms 1 and 2 of its SMILES, and one step's rate isn't a film's etch rate. The functionals' values are def2-TZVPD single points by PySCF 2.15.1, in SMD water unless another continuum is named, on B3LYP-D4's structures, which a learned potential proposed, and with B3LYP-D4's vibrations. Any CCSD(T) is Psi4 1.11's DLPNO, with MP2's correction to the basis limit and ωB97M-V's solvation. The separate reactants are the cluster alone, and the etchant with its waters, each at 1 mol/L but for water, which is pure. Every method's barrier is along the path whose top is the lowest found by ωB97M-V, though it may start from a minimum beside that path, and every method's highest free energy is on that same path, which needn't be the lowest by the other methods. These calculations missed their check against measurements. ωB97M-V's barriers are 13 kJ/mol (17%) off on average for molecules in water, and order 49 of 53 clearly different pairs rightly, but its differences are about as far off as the measured ones are large. Against films' etch rates it's 27 kJ/mol (30%) off for Si, Ge and their compounds, and 44 (54%) too low for metals' oxides. It orders only 24 of 35 clear pairs of films rightly, and wrongly makes nitride faster than silica in dilute HF, and Ge slower than Si in H₂O₂."], "members": [{"member": "Si(OH)₃–OSiH₃", "note": "Associative.", "ωB97M-V": 54.3, "PBE0-D3(BJ)": 54.3, "r²SCAN-D4": 41.3, "LC-ωPBE-D3(BJ)": 61.2, "CCSD(T)": 66.5, "ωB97M-V in C-PCM": 50.2}, {"member": "Si(OH)F₂–OSiH₃", "note": "Associative.", "ωB97M-V": 35.7, "PBE0-D3(BJ)": 42.7, "r²SCAN-D4": 29.3, "LC-ωPBE-D3(BJ)": 45.8, "CCSD(T)": 49.4, "ωB97M-V in C-PCM": 34.3}, {"member": "SiF₃–OSiH₃", "note": "Associative.", "ωB97M-V": 26.1, "PBE0-D3(BJ)": 32.0, "r²SCAN-D4": 26.3, "LC-ωPBE-D3(BJ)": 34.6, "CCSD(T)": 36.5, "ωB97M-V in C-PCM": 29.4}], "agreement": {"margin": 4.0, "all methods": {"on_each_member's_sign": {"agree": 3, "disagree": 0}, "on_each_pair's_order": {"agree": 2, "disagree": 0, "too_close_to_tell": 1}}, "PBE0-D3(BJ) against ωB97M-V": {"on_each_member's_sign": {"agree": 3, "disagree": 0}, "on_each_pair's_order": {"agree": 3, "disagree": 0}, "mean_difference": 4.3, "mean_absolute_difference_as_percent_of_the_mean_size": 11.1, "mean_absolute_difference_in_changes_between_members_as_percent_of_their_mean_size": 24.8}, "r²SCAN-D4 against ωB97M-V": {"on_each_member's_sign": {"agree": 3, "disagree": 0}, "on_each_pair's_order": {"agree": 2, "disagree": 0, "too_close_to_tell": 1}, "mean_difference": -6.4, "mean_absolute_difference_as_percent_of_the_mean_size": 16.9, "mean_absolute_difference_in_changes_between_members_as_percent_of_their_mean_size": 46.8}, "LC-ωPBE-D3(BJ) against ωB97M-V": {"on_each_member's_sign": {"agree": 3, "disagree": 0}, "on_each_pair's_order": {"agree": 3, "disagree": 0}, "mean_difference": 8.5, "mean_absolute_difference_as_percent_of_the_mean_size": 22.0, "mean_absolute_difference_in_changes_between_members_as_percent_of_their_mean_size": 11.3}, "CCSD(T) against ωB97M-V": {"on_each_member's_sign": {"agree": 3, "disagree": 0}, "on_each_pair's_order": {"agree": 3, "disagree": 0}, "mean_difference": 12.1, "mean_absolute_difference_as_percent_of_the_mean_size": 31.3, "mean_absolute_difference_in_changes_between_members_as_percent_of_their_mean_size": 11.7}, "ωB97M-V in C-PCM against ωB97M-V": {"on_each_member's_sign": {"agree": 3, "disagree": 0}, "on_each_pair's_order": {"agree": 3, "disagree": 0}, "mean_difference": -0.733, "mean_absolute_difference_as_percent_of_the_mean_size": 7.6, "mean_absolute_difference_in_changes_between_members_as_percent_of_their_mean_size": 26.2}}}, {"quantity": "the path's highest free energy above the separate reactants at 25 °C, in kJ/mol", "methods_and_checks": ["Each cluster is a free molecule, whose name gives the bond that breaks after a dash, or as atoms 1 and 2 of its SMILES, and one step's rate isn't a film's etch rate. The functionals' values are def2-TZVPD single points by PySCF 2.15.1, in SMD water unless another continuum is named, on B3LYP-D4's structures, which a learned potential proposed, and with B3LYP-D4's vibrations. Any CCSD(T) is Psi4 1.11's DLPNO, with MP2's correction to the basis limit and ωB97M-V's solvation. The separate reactants are the cluster alone, and the etchant with its waters, each at 1 mol/L but for water, which is pure. Every method's barrier is along the path whose top is the lowest found by ωB97M-V, though it may start from a minimum beside that path, and every method's highest free energy is on that same path, which needn't be the lowest by the other methods. These calculations missed their check against measurements. ωB97M-V's barriers are 13 kJ/mol (17%) off on average for molecules in water, and order 49 of 53 clearly different pairs rightly, but its differences are about as far off as the measured ones are large. Against films' etch rates it's 27 kJ/mol (30%) off for Si, Ge and their compounds, and 44 (54%) too low for metals' oxides. It orders only 24 of 35 clear pairs of films rightly, and wrongly makes nitride faster than silica in dilute HF, and Ge slower than Si in H₂O₂."], "members": [{"member": "Si(OH)₃–OSiH₃", "ωB97M-V": 54.3, "PBE0-D3(BJ)": 54.3, "r²SCAN-D4": 41.3, "LC-ωPBE-D3(BJ)": 61.2, "CCSD(T)": 66.5, "ωB97M-V in C-PCM": 50.2}, {"member": "Si(OH)F₂–OSiH₃", "ωB97M-V": 35.7, "PBE0-D3(BJ)": 42.7, "r²SCAN-D4": 23.9, "LC-ωPBE-D3(BJ)": 45.8, "CCSD(T)": 49.4, "ωB97M-V in C-PCM": 34.0}, {"member": "SiF₃–OSiH₃", "ωB97M-V": 26.1, "PBE0-D3(BJ)": 32.0, "r²SCAN-D4": 20.4, "LC-ωPBE-D3(BJ)": 34.6, "CCSD(T)": 36.5, "ωB97M-V in C-PCM": 29.4}], "agreement": {"margin": 4.0, "all methods": {"on_each_member's_sign": {"agree": 3, "disagree": 0}, "on_each_pair's_order": {"agree": 2, "disagree": 0, "too_close_to_tell": 1}}, "PBE0-D3(BJ) against ωB97M-V": {"on_each_member's_sign": {"agree": 3, "disagree": 0}, "on_each_pair's_order": {"agree": 3, "disagree": 0}, "mean_difference": 4.3, "mean_absolute_difference_as_percent_of_the_mean_size": 11.1, "mean_absolute_difference_in_changes_between_members_as_percent_of_their_mean_size": 24.8}, "r²SCAN-D4 against ωB97M-V": {"on_each_member's_sign": {"agree": 3, "disagree": 0}, "on_each_pair's_order": {"agree": 2, "disagree": 0, "too_close_to_tell": 1}, "mean_difference": -10.2, "mean_absolute_difference_as_percent_of_the_mean_size": 26.3, "mean_absolute_difference_in_changes_between_members_as_percent_of_their_mean_size": 25.9}, "LC-ωPBE-D3(BJ) against ωB97M-V": {"on_each_member's_sign": {"agree": 3, "disagree": 0}, "on_each_pair's_order": {"agree": 3, "disagree": 0}, "mean_difference": 8.5, "mean_absolute_difference_as_percent_of_the_mean_size": 22.0, "mean_absolute_difference_in_changes_between_members_as_percent_of_their_mean_size": 11.3}, "CCSD(T) against ωB97M-V": {"on_each_member's_sign": {"agree": 3, "disagree": 0}, "on_each_pair's_order": {"agree": 3, "disagree": 0}, "mean_difference": 12.1, "mean_absolute_difference_as_percent_of_the_mean_size": 31.3, "mean_absolute_difference_in_changes_between_members_as_percent_of_their_mean_size": 11.7}, "ωB97M-V in C-PCM against ωB97M-V": {"on_each_member's_sign": {"agree": 3, "disagree": 0}, "on_each_pair's_order": {"agree": 3, "disagree": 0}, "mean_difference": -0.833, "mean_absolute_difference_as_percent_of_the_mean_size": 7.8, "mean_absolute_difference_in_changes_between_members_as_percent_of_their_mean_size": 26.2}}}]}